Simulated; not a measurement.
{"series": "On fluorinated β-Ga₂O₃(010), with 11.6 F per nm², one Ga atom takes one py after another", "what_changes": "their number", "about": "These values are gathered from the members' own records, and the series may have further members that aren't given here. A pair of members is compared in the methods that have both. The methods disagree on it if two put it in opposite orders, each by more than any stated margin, and it's otherwise too close to tell if one is within that margin. Signs are counted likewise. A percentage is null where the mean size is within the margin. Agreement between methods doesn't show that they're right.", "quantities": [{"quantity": "the energy to take up the last ligand, in eV", "methods_and_checks": ["A model of a step in thermal atomic layer etching. Materials and reagents are varied systematically, so this pair needn't be a known or workable etch. Each value is the energy of its equation's right side less the left, so a large positive one is a very unfavourable step. What isn't in square brackets is a gas. Each gas is the one written molecule, though some would condense or form dimers, as those of Al and Ga do strongly. Plane-wave PAW DFT, with no zero-point terms. Learned potentials proposed the structures, r²SCAN+rVV10 converged them, and any other method is a single point on those. RPBE has no dispersion term, so can put a state that dispersion binds, as it does a large adsorbed molecule, far too high. This sort of step hasn't been checked against measurements on surfaces. With two or more ligands on the atom, one search alone can miss a far lower form. "], "members": [{"member": "1", "note": "[surface] + pyridine → [Ga with 1 py]. py is pyridine. The whole face can rebuild to a lower form.", "r²SCAN+rVV10": -2.16, "HSE06-D3(BJ)": -2.08, "rev-vdW-DF2": -1.93, "RPBE": -1.05, "ωB97M-V": -2.12}, {"member": "2", "note": "[Ga with 1 py] + pyridine → [Ga with 2 py]. With 2 py, 2 of the surface's own F have gone to new sites, and that state's energy includes this, on which the methods can differ much. py is pyridine. By a learned potential, the surface with 2 py on its Ga atom is metastable by about 1.5 eV. The whole face can rebuild to a lower form. Its own record lists a doubt.", "r²SCAN+rVV10": -0.34, "HSE06-D3(BJ)": -0.46, "rev-vdW-DF2": -0.37, "RPBE": 0.13, "ωB97M-V": -0.26}], "agreement": {"margin": 0.03, "all methods but RPBE": {"on_each_member's_sign": {"agree": 2, "disagree": 0}, "on_each_pair's_order": {"agree": 1, "disagree": 0}}, "all methods": {"on_each_member's_sign": {"agree": 1, "disagree": 1}, "on_each_pair's_order": {"agree": 1, "disagree": 0}}, "HSE06-D3(BJ) against r²SCAN+rVV10": {"on_each_member's_sign": {"agree": 2, "disagree": 0}, "on_each_pair's_order": {"agree": 1, "disagree": 0}, "mean_difference": -0.02, "mean_absolute_difference_as_percent_of_the_mean_size": 8.0, "mean_absolute_difference_in_changes_between_members_as_percent_of_their_mean_size": 11.0}, "rev-vdW-DF2 against r²SCAN+rVV10": {"on_each_member's_sign": {"agree": 2, "disagree": 0}, "on_each_pair's_order": {"agree": 1, "disagree": 0}, "mean_difference": 0.1, "mean_absolute_difference_as_percent_of_the_mean_size": 10.4, "mean_absolute_difference_in_changes_between_members_as_percent_of_their_mean_size": 14.3}, "ωB97M-V against r²SCAN+rVV10": {"on_each_member's_sign": {"agree": 2, "disagree": 0}, "on_each_pair's_order": {"agree": 1, "disagree": 0}, "mean_difference": 0.06, "mean_absolute_difference_as_percent_of_the_mean_size": 4.8, "mean_absolute_difference_in_changes_between_members_as_percent_of_their_mean_size": 2.2}, "RPBE against r²SCAN+rVV10": {"on_each_member's_sign": {"agree": 1, "disagree": 1}, "on_each_pair's_order": {"agree": 1, "disagree": 0}, "mean_difference": 0.79, "mean_absolute_difference_as_percent_of_the_mean_size": 63.2, "mean_absolute_difference_in_changes_between_members_as_percent_of_their_mean_size": 35.2}}}, {"quantity": "the energy for the atom to leave with its ligands, in eV", "methods_and_checks": ["A model of a step in thermal atomic layer etching. Materials and reagents are varied systematically, so this pair needn't be a known or workable etch. Each value is the energy of its equation's right side less the left, so a large positive one is a very unfavourable step. What isn't in square brackets is a gas. Each gas is the one written molecule, though some would condense or form dimers, as those of Al and Ga do strongly. Plane-wave PAW DFT, with no zero-point terms. Learned potentials proposed the structures, r²SCAN+rVV10 converged them, and any other method is a single point on those. RPBE has no dispersion term, so can put a state that dispersion binds, as it does a large adsorbed molecule, far too high. This sort of step hasn't been checked against measurements on surfaces. With two or more ligands on the atom, one search alone can miss a far lower form. "], "members": [{"member": "1", "note": "[Ga with 1 py] → [vacancy] + GaF₃(py). In r²SCAN+rVV10 the vacancy can heal by 1.2 eV. The whole face can rebuild to a lower form.", "r²SCAN+rVV10": 5.26, "HSE06-D3(BJ)": 4.65, "rev-vdW-DF2": 4.24, "RPBE": 1.92, "ωB97M-V": 5.23}, {"member": "2", "note": "[Ga with 2 py] → [vacancy] + GaF₃(py)₂. With 2 py, 2 of the surface's own F have gone to new sites, and that state's energy includes this, on which the methods can differ much. By a learned potential, the surface with 2 py on its Ga atom is metastable by about 1.5 eV. In r²SCAN+rVV10 the vacancy can heal by 1.2 eV. The whole face can rebuild to a lower form. Its own record lists a doubt.", "r²SCAN+rVV10": 4.67, "HSE06-D3(BJ)": 4.3, "rev-vdW-DF2": 3.82, "RPBE": 1.4, "ωB97M-V": 4.62}], "agreement": {"margin": 0.03, "all methods but RPBE": {"on_each_member's_sign": {"agree": 2, "disagree": 0}, "on_each_pair's_order": {"agree": 1, "disagree": 0}}, "all methods": {"on_each_member's_sign": {"agree": 2, "disagree": 0}, "on_each_pair's_order": {"agree": 1, "disagree": 0}}, "HSE06-D3(BJ) against r²SCAN+rVV10": {"on_each_member's_sign": {"agree": 2, "disagree": 0}, "on_each_pair's_order": {"agree": 1, "disagree": 0}, "mean_difference": -0.49, "mean_absolute_difference_as_percent_of_the_mean_size": 9.9, "mean_absolute_difference_in_changes_between_members_as_percent_of_their_mean_size": 40.7}, "rev-vdW-DF2 against r²SCAN+rVV10": {"on_each_member's_sign": {"agree": 2, "disagree": 0}, "on_each_pair's_order": {"agree": 1, "disagree": 0}, "mean_difference": -0.935, "mean_absolute_difference_as_percent_of_the_mean_size": 18.8, "mean_absolute_difference_in_changes_between_members_as_percent_of_their_mean_size": 28.8}, "ωB97M-V against r²SCAN+rVV10": {"on_each_member's_sign": {"agree": 2, "disagree": 0}, "on_each_pair's_order": {"agree": 1, "disagree": 0}, "mean_difference": -0.04, "mean_absolute_difference_as_percent_of_the_mean_size": 0.8, "mean_absolute_difference_in_changes_between_members_as_percent_of_their_mean_size": 3.4}, "RPBE against r²SCAN+rVV10": {"on_each_member's_sign": {"agree": 2, "disagree": 0}, "on_each_pair's_order": {"agree": 1, "disagree": 0}, "mean_difference": -3.3, "mean_absolute_difference_as_percent_of_the_mean_size": 66.6, "mean_absolute_difference_in_changes_between_members_as_percent_of_their_mean_size": 11.9}}}, {"quantity": "the energy of the whole removal from this site, in eV", "methods_and_checks": ["A model of a step in thermal atomic layer etching. Materials and reagents are varied systematically, so this pair needn't be a known or workable etch. Each value is the energy of its equation's right side less the left, so a large positive one is a very unfavourable step. What isn't in square brackets is a gas. Each gas is the one written molecule, though some would condense or form dimers, as those of Al and Ga do strongly. Plane-wave PAW DFT, with no zero-point terms. Learned potentials proposed the structures, r²SCAN+rVV10 converged them, and any other method is a single point on those. RPBE has no dispersion term, so can put a state that dispersion binds, as it does a large adsorbed molecule, far too high. This sort of step hasn't been checked against measurements on surfaces. With two or more ligands on the atom, one search alone can miss a far lower form. "], "members": [{"member": "1", "note": "[surface] + pyridine → [vacancy] + GaF₃(py). In r²SCAN+rVV10 the vacancy can heal by 1.2 eV. The whole face can rebuild to a lower form.", "r²SCAN+rVV10": 3.1, "HSE06-D3(BJ)": 2.58, "rev-vdW-DF2": 2.31, "RPBE": 0.87, "ωB97M-V": 3.11}, {"member": "2", "note": "[surface] + 2 pyridine → [vacancy] + GaF₃(py)₂. In r²SCAN+rVV10 the vacancy can heal by 1.2 eV. The whole face can rebuild to a lower form. Its own record lists a doubt.", "r²SCAN+rVV10": 2.17, "HSE06-D3(BJ)": 1.77, "rev-vdW-DF2": 1.52, "RPBE": 0.48, "ωB97M-V": 2.24}], "agreement": {"margin": 0.03, "all methods but RPBE": {"on_each_member's_sign": {"agree": 2, "disagree": 0}, "on_each_pair's_order": {"agree": 1, "disagree": 0}}, "all methods": {"on_each_member's_sign": {"agree": 2, "disagree": 0}, "on_each_pair's_order": {"agree": 1, "disagree": 0}}, "HSE06-D3(BJ) against r²SCAN+rVV10": {"on_each_member's_sign": {"agree": 2, "disagree": 0}, "on_each_pair's_order": {"agree": 1, "disagree": 0}, "mean_difference": -0.46, "mean_absolute_difference_as_percent_of_the_mean_size": 17.5, "mean_absolute_difference_in_changes_between_members_as_percent_of_their_mean_size": 12.9}, "rev-vdW-DF2 against r²SCAN+rVV10": {"on_each_member's_sign": {"agree": 2, "disagree": 0}, "on_each_pair's_order": {"agree": 1, "disagree": 0}, "mean_difference": -0.72, "mean_absolute_difference_as_percent_of_the_mean_size": 27.3, "mean_absolute_difference_in_changes_between_members_as_percent_of_their_mean_size": 15.1}, "ωB97M-V against r²SCAN+rVV10": {"on_each_member's_sign": {"agree": 2, "disagree": 0}, "on_each_pair's_order": {"agree": 1, "disagree": 0}, "mean_difference": 0.04, "mean_absolute_difference_as_percent_of_the_mean_size": 1.5, "mean_absolute_difference_in_changes_between_members_as_percent_of_their_mean_size": 6.5}, "RPBE against r²SCAN+rVV10": {"on_each_member's_sign": {"agree": 2, "disagree": 0}, "on_each_pair's_order": {"agree": 1, "disagree": 0}, "mean_difference": -1.96, "mean_absolute_difference_as_percent_of_the_mean_size": 74.4, "mean_absolute_difference_in_changes_between_members_as_percent_of_their_mean_size": 58.1}}}]}